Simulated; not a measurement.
{"formula": "La8Sn3Sb3", "space_group": "C2", "property": "plasma frequency and Fermi velocity", "method": {"name": "r²SCAN+rVV10", "program": "The DFT code and BoltzTraP2 26.3.1", "known_error": "In our tests on 28 metals, its plasma frequencies missed the measured ones by 13% in the median and were mostly too high, most of all in the magnets Fe and FeSn, at 1.7 and 2.6 times the measured."}, "notes": ["BoltzTraP2 interpolated the bands from 1025 irreducible k-points. The sums over the Fermi surface are at 300 K, without spin–orbit coupling. The plasma frequency is Drude's, unscreened. All electrons are taken to have one mean free path λ, which isn't calculated. Correlations that make electrons heavier are left out.", "These are the figures of the magnetic order that is given, and can change much with that order."], "caution": "The crystal's structure or ground state is in some doubt; see the notes after the results.", "structure": {"cell": {"a": 13.771, "b": 9.737, "c": 9.725, "beta": 134.95}, "sites": [["La", "4c", 0.0696, 0, 0.7502], ["La", "4c", 0.0714, 0.3582, 0.8912], ["La", "4c", 0.1786, 0.7497, 0.2494], ["La", "4c", 0.1789, 0.6105, 0.6092], ["Sn", "2a", 0, 0.0552, 0], ["Sn", "4c", 0.1246, 0.6793, 0.8753], ["Sb", "2b", 0, 0.3038, 0.5], ["Sb", "4c", 0.2492, 0.4297, 0.3744]], "relaxed_in": "r²SCAN+rVV10", "starting_structure": "a guess, made by putting other elements into another crystal's structure, and relaxing or resizing it with learned potentials"}, "values": {"plasma_frequency_eV": 1.68, "rms_fermi_velocity_1e5_m_per_s": 1.89, "resistivity_times_mean_free_path_1e-16_ohm_m2": 36.6, "lowest_plasma_frequency_eV": 1.66, "highest_plasma_frequency_eV": 1.71, "resistivity_times_mean_free_path_along_best_axis_1e-16_ohm_m2": 35.2, "resistivity_times_mean_free_path_along_worst_axis_1e-16_ohm_m2": 37.5, "spin_polarisation_of_current_percent": 43}, "ground_state": {"method": "r²SCAN+rVV10", "program": "dft", "energy_above_hull_meV_per_atom": 1, "magnetic_order": "ferromagnetic", "kind_of_order_is_decided_in_this_method": false}, "notes_on_the_results": {"notes": ["The plasma frequency is 1.71 eV at 8° from c, 1.67 along b and 1.66 at 8° from the normal to the bc plane, with a root mean square of 1.68.", "The resistivity times λ is 35.2 × 10⁻¹⁶ Ω m² at 7° from c, 37.0 at 7° from the normal to the bc plane and 37.5 along b, with a harmonic mean of 36.6.", "The mean plasma frequency is 1.42 eV for the majority spin and 0.90 eV for the minority spin, which add in squares. In these sums the two spins have 0.46 and 0.53 states per eV and atom, with root-mean-square velocities of 2.34 and 1.38 × 10⁵ m/s. With one relaxation time, the current's spin polarisation is 43%, in favour of the majority spin.", "The remaining notes are on the crystal's structure and ground state.", "The magnetic order is undecided, since the lowest states are too close to rank with confidence. DFT often gives a metal weak moments that the real one lacks, so this one's may not be real."]}, "run_times": {"this_property": ["r²SCAN+rVV10 single point with band energies, 8 runs (14 atoms, 192 k-points, spin-polarised): from 2.6 min (bands at 55 k-points) to 7.1 min (bands at 512 k-points) on 16 vCPUs (AMD EPYC), summing to 42 min.", "BoltzTraP2, band interpolation and Boltzmann transport, 4 runs (14 atoms, 16 bands): from 3 s (55 irreducible k-points) to 7 s (1,025 irreducible k-points) on 4 vCPUs (AMD EPYC), summing to 19 s.", "Together these used 11 vCPU-hours."]}}